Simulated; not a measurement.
{"series": "On fluorinated α-Al₂O₃(0001), with 15.3 F per nm², one Al atom takes one NMe₃ after another", "what_changes": "their number", "about": "These values are gathered from the members' own records, and the series may have further members that aren't given here. A pair of members is compared in the methods that have both. The methods disagree on it if two put it in opposite orders, each by more than any stated margin, and it's otherwise too close to tell if one is within that margin. Signs are counted likewise. A percentage is null where the mean size is within the margin. Agreement between methods doesn't show that they're right.", "quantities": [{"quantity": "the energy of the whole removal from this site, in eV", "methods_and_checks": ["A model of a step in thermal atomic layer etching. Materials and reagents are varied systematically, so this pair needn't be a known or workable etch. Each value is the energy of its equation's right side less the left, so a large positive one is a very unfavourable step. What isn't in square brackets is a gas. Each gas is the one written molecule, though some would condense or form dimers, as those of Al and Ga do strongly. Plane-wave PAW DFT, with no zero-point terms. Learned potentials proposed the structures, r²SCAN+rVV10 converged them, and any other method is a single point on those. RPBE has no dispersion term, so can put a state that dispersion binds, as it does a large adsorbed molecule, far too high. This sort of step hasn't been checked against measurements on surfaces. With two or more ligands on the atom, one search alone can miss a far lower form. "], "members": [{"member": "1", "note": "[surface] + NMe₃ → [vacancy] + AlF₃(NMe₃). Its own record lists a doubt.", "r²SCAN+rVV10": 2.73, "HSE06-D3(BJ)": 2.6, "rev-vdW-DF2": 2.11, "RPBE": 0.94, "ωB97M-V": 2.61}, {"member": "2", "note": "[surface] + 2 NMe₃ → [vacancy] + AlF₃(NMe₃)₂. Its own record lists a doubt.", "r²SCAN+rVV10": 1.64, "HSE06-D3(BJ)": 1.67, "rev-vdW-DF2": 1.2, "RPBE": 0.56, "ωB97M-V": 1.56}], "agreement": {"margin": 0.03, "all methods but RPBE": {"on_each_member's_sign": {"agree": 2, "disagree": 0}, "on_each_pair's_order": {"agree": 1, "disagree": 0}}, "all methods": {"on_each_member's_sign": {"agree": 2, "disagree": 0}, "on_each_pair's_order": {"agree": 1, "disagree": 0}}, "HSE06-D3(BJ) against r²SCAN+rVV10": {"on_each_member's_sign": {"agree": 2, "disagree": 0}, "on_each_pair's_order": {"agree": 1, "disagree": 0}, "mean_difference": -0.05, "mean_absolute_difference_as_percent_of_the_mean_size": 3.7, "mean_absolute_difference_in_changes_between_members_as_percent_of_their_mean_size": 14.7}, "rev-vdW-DF2 against r²SCAN+rVV10": {"on_each_member's_sign": {"agree": 2, "disagree": 0}, "on_each_pair's_order": {"agree": 1, "disagree": 0}, "mean_difference": -0.53, "mean_absolute_difference_as_percent_of_the_mean_size": 24.3, "mean_absolute_difference_in_changes_between_members_as_percent_of_their_mean_size": 16.5}, "ωB97M-V against r²SCAN+rVV10": {"on_each_member's_sign": {"agree": 2, "disagree": 0}, "on_each_pair's_order": {"agree": 1, "disagree": 0}, "mean_difference": -0.1, "mean_absolute_difference_as_percent_of_the_mean_size": 4.6, "mean_absolute_difference_in_changes_between_members_as_percent_of_their_mean_size": 3.7}, "RPBE against r²SCAN+rVV10": {"on_each_member's_sign": {"agree": 2, "disagree": 0}, "on_each_pair's_order": {"agree": 1, "disagree": 0}, "mean_difference": -1.44, "mean_absolute_difference_as_percent_of_the_mean_size": 65.7, "mean_absolute_difference_in_changes_between_members_as_percent_of_their_mean_size": 65.1}}}]}